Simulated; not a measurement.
{"material": "R-3c Cr₂O₃(01-12) on Fm-3m HfO₂(110)", "family": "junctions of semiconductors and insulators", "design": {"substrate": "HfO2 Fm-3m", "film": "Cr2O3", "fit": 1}, "method": "One abrupt interface between two stoichiometric slabs in vacuum, at 0 K, with the film strained to the substrate. Indices are on the axes of each space group's standard setting. Each crystal was relaxed beforehand in r²SCAN+rVV10 in VASP. The learned potential PET-MAD ranked its faces and endings, and with D3 chose the arrangement, and but for magnetic metals and some other magnets set the film's thinning and inner displacements and each slab's far face, which DFT holds as they are. r²SCAN+rVV10 in our DFT code (PAW, 480 eV, dipole correction) relaxed up to 6 Å on each side of the interface, and the same atoms of each slab alone, for up to three pairs of endings. The values are those of the pair with the highest work of separation less the cost of its two cuts, which is the potential's less what the bare slabs gain in DFT. Band edges are those of the unstrained bulk crystals in HSE06, plus any spin–orbit shift from r²SCAN in VASP, lined up by the atoms' potentials in each slab's middle, and followed to the interface along any field there.", "check_against_measurements": {"summary": "The valence offsets were compared with published measurements on 103 pairs, whatever face was measured, and the conduction offsets on 40, many of them derived from measured gaps. They were 0.91 and 0.93 eV off (root mean square). Half of the valence offsets were within 0.38 eV, but 19 missed by over 1 eV, and the worst by 3.9 eV. Sorted afterwards, those with a face that is said to be made neutral by a partly filled plane, or with a warning of a field, did no better than predicting no change, and those with a gap of over 6 eV were about 1.2 eV off. The work and the dipole are unchecked. About a fifth of the library was added after this comparison: most of its magnets, ordered alloys and semimetals, every crystal of over 24 atoms, and those with Pr, Nd or a noble gas.", "properties": {"valence offset": {"bar": "missed, with a mean error in a change of 0.92 eV, against a bar of 0.35 and 1.76 for predicting no change", "least_change_taken_as_resolved": "0.95 eV"}, "conduction offset": {"bar": "missed, with a mean error in a change of 0.70 eV, against a bar of 0.35 and 1.42 for predicting no change", "least_change_taken_as_resolved": "0.95 eV"}}}, "known_limit": "Our DFT code often warns that a k-mesh, which is shifted off Γ, lacks the crystal's symmetry. For 107 bulk crystals with that warning, the HSE06 gaps were within 0.1 eV of VASP's. Its effect on the slabs is untested.", "warnings": ["HSE06 can miss a magnet's gap by over 1 eV. It makes those of iron(III)'s and chromium(III)'s oxides too wide, and those of manganese(II)'s compounds too narrow.", "Nothing tests how far the two crystals would react in time, or whether this interface could be grown. Other faces, endings or oxygen contents can give very different values."], "substrate": {"formula": "HfO2", "space_group": "Fm-3m", "lattice_lengths_A": [5.038, 5.038, 5.038], "face": "(110)", "cells_in_the_ending": 1, "outer_planes_before_relaxing": "HfO₂, HfO₂ at 1.8 Å", "on_the_relaxed_bare_face": "each element's outermost atom lies at a depth of 0.0 Å for O and 0.3 Å for Hf", "hse06_gap_eV": 5.43, "r2scan_rvv10_gap_without_spin_orbit_coupling_eV": 4.29, "spin_orbit_coupling_included": true, "bare_ionisation_energy_eV": 6.62, "bare_electron_affinity_eV": 1.18}, "film": {"formula": "Cr2O3", "space_group": "R-3c", "lattice_lengths_A": [4.943, 4.943, 13.626], "face": "(01-12)", "cells_in_the_ending": 1, "outer_planes_before_relaxing": "O₂, Cr₂ at 0.4 Å, O₂ at 1.1 Å, Cr₂ at 1.8 Å", "on_the_relaxed_bare_face": "each element's outermost atom lies at a depth of 0.0 Å for O and 0.4 Å for Cr", "space_group_note": "The group is that without the spins. The cell was relaxed in a magnetic order of lower symmetry.", "note": "The lattice lengths are the unstrained crystal's, and the bare levels the strained film's.", "hse06_gap_eV": 4.54, "r2scan_rvv10_gap_without_spin_orbit_coupling_eV": 2.59, "spin_orbit_coupling_included": false, "bare_ionisation_energy_eV": 6.87, "bare_electron_affinity_eV": 2.33}, "fit": "2 cells of Cr₂O₃(01-12) on 3 of HfO₂(110), with [2-1-10] along [001], in 53.8 Å² and 199 atoms; the film is strained by +1.9% and −0.4% in the plane and −1.1% along its normal", "values": {"valence_offset_eV": 0.31, "conduction_offset_eV": -0.58, "work_of_separation_J_per_m2": 2.16, "shortest_distance_across_A": 1.93, "interface_dipole_eV": 0.56, "alignment": "straddling (type I), with the lower conduction edge in Cr₂O₃ and the higher valence edge in Cr₂O₃"}, "standard_errors": {}, "definitions": {"valence_offset_eV": "The film's valence edge less the substrate's.", "conduction_offset_eV": "The film's conduction edge less the substrate's.", "work_of_separation_J_per_m2": "The energy to part the interface into two relaxed slabs, with the film still strained.", "shortest_distance_across_A": "The shortest distance between an atom of the substrate and one of the film.", "interface_dipole_eV": "How far joining raises the film's levels against the substrate's, from where a common vacuum level puts them."}, "search": ["the learned potential PET-MAD, with D3's dispersion, relaxed 32 placings, and has a work of separation of 2.10 J/m² for this one", "HfO₂ ends, before relaxing and in one cell of its face, in HfO₂, HfO₂ at 1.8 Å", "Cr₂O₃ ends, before relaxing and in one cell of its face, in O₂, Cr₂ at 0.4 Å, O₂ at 1.1 Å, Cr₂ at 1.8 Å", "the potential has no spin, and was given Ga in place of Cr"], "other_endings": [], "bonding": "shortest distance across 1.93 Å (Cr–O, the film's atom first); contacts within 1.17 times their covalent radii and 0.7 Å of both atoms' shortest: Cr–O 5.6 per nm² at 1.93–1.97 Å, O–Hf 7.4 per nm² at 2.08–2.51 Å, Cr–Hf 1.9 per nm² at 2.94 Å", "magnetism": ["bulk Cr₂O₃ is antiferromagnetic, with 2.8 µB on Cr, which came lowest from 10 collinear starts in VASP's r²SCAN before it was relaxed, by 23 meV for each magnetic atom; longer and non-collinear orders weren't tried, and the real crystal's may differ", "in our DFT code's spheres, which differ from VASP's, its magnetic atoms nearest the interface have 2.3 to 2.4 µB on Cr, against 2.3 µB on Cr at the bare face; inside the slab they have 2.3 µB on Cr", "Cr₂O₃'s cells are counted as magnetic ones, and its slab's moments needn't cancel", "with spins started as in the bulk, the joined cell has 0.0 µB, and its parts 0.0"], "moments_of_the_structures_atoms_bohr_magnetons": [0.0, -0.0, 0.0, -0.0, -0.0, -0.0, -0.0, 0.0, 0.0, -0.0, 0.0, 0.0, -0.0, -0.0, -0.0, -0.0, 0.0, 0.0, -0.0, -0.0, 0.0, 0.0, 0.0, 0.0, 0.0, 0.0, 0.0, 0.0, -0.0, 0.0, 0.0, 0.03, 0.0, 0.0, 0.0, -0.0, -0.0, -0.0, -0.0, -0.0, 0.0, 0.0, -0.0, -0.0, 0.0, -0.0, 0.0, 0.0, -0.0, -0.0, 0.0, 0.0, 0.0, -0.0, 0.0, 0.0, 0.0, 0.0, 0.0, 0.0, 0.0, 0.0, -0.0, 0.0, -0.0, 0.03, 0.0, -0.0, 0.0, 0.0, -0.0, -0.0, -0.0, 0.0, 0.0, -0.0, 0.0, 0.0, -0.0, -0.0, -0.0, -0.0, 0.0, 0.0, 0.0, 0.0, 0.0, 0.0, -0.0, 0.0, 0.0, 0.0, 0.0, 0.0, 0.0, 0.0, 0.0, 0.04, -0.0, -0.01, -0.01, -2.31, -2.32, -0.02, -0.02, 2.3, 2.3, 0.01, 0.01, 0.0, 0.01, -2.3, -2.28, 0.0, 0.0, 2.29, 2.31, -0.01, 0.0, 0.01, 0.0, -2.28, -2.29, -0.0, 0.0, 2.28, 2.29, -0.01, -0.0, 0.02, 0.01, -2.33, -2.3, -0.0, -0.0, 2.3, 2.33, -0.01, -0.01, 0.01, 0.0, -2.32, -2.29, 0.02, 0.01, 2.34, 2.26, 0.0, 0.0, -0.01, -0.01, -2.31, -2.31, -0.02, -0.02, 2.3, 2.3, 0.01, 0.01, 0.0, 0.01, -2.3, -2.28, 0.0, 0.0, 2.29, 2.31, -0.01, 0.0, 0.01, 0.0, -2.28, -2.29, -0.0, 0.0, 2.28, 2.29, -0.01, -0.0, 0.01, 0.0, -2.33, -2.3, 0.0, -0.0, 2.37, 2.35, 0.0, -0.0, 0.0, 0.0, -2.35, -2.4, 0.0, 0.0, 2.32, 2.39, 0.01, 0.01], "structure": {"cell_A": [[0.0, 5.038, 0.0], [-10.687, 0.0, 0.0], [0.0, 0.0, 50.4]], "symbols": "Hf O O Hf O O Hf O O Hf O O Hf O O Hf O O Hf O O Hf O O Hf O O Hf O O Hf O O Hf O O Hf O O Hf O O Hf O O Hf O O Hf O O Hf O O Hf O O Hf O O Hf O O Hf O O Hf O O Hf O O Hf O O Hf O O Hf O O Hf O O Hf O O Hf O O Hf O O Hf O O Hf O O O O Cr Cr O O Cr Cr O O O O Cr Cr O O Cr Cr O O O O Cr Cr O O Cr Cr O O O O Cr Cr O O Cr Cr O O O O Cr Cr O O Cr Cr O O O O Cr Cr O O Cr Cr O O O O Cr Cr O O Cr Cr O O O O Cr Cr O O Cr Cr O O O O Cr Cr O O Cr Cr O O O O Cr Cr O O Cr Cr O O", "substrate_atoms": 99, "positions_from_the_learned_potential_A": [[-3.56, 5.03, 7.21], [-5.34, 1.21, 6.95], [-5.34, 3.82, 6.95], [-5.34, 2.52, 8.6], [-3.56, 3.76, 8.77], [-7.12, 1.26, 8.78], [-7.13, 0.0, 10.63], [-5.34, 1.26, 10.56], [-5.34, 3.78, 10.56], [-5.34, 2.52, 12.34], [-7.12, 3.78, 12.34], [-3.56, 1.26, 12.34], [-7.12, 0.0, 14.12], [-5.34, 1.26, 14.12], [-5.34, 3.78, 14.12], [-5.34, 2.52, 15.9], [-7.12, 3.78, 15.9], [-7.12, 1.26, 15.9], [-7.12, 0.0, 17.68], [-5.34, 1.26, 17.68], [-5.34, 3.78, 17.68], [-5.34, 2.52, 19.47], [-7.12, 3.78, 19.47], [-7.12, 1.26, 19.47], [-7.16, 5.03, 21.17], [-5.51, 1.29, 21.29], [-5.24, 3.78, 21.26], [-5.35, 2.66, 23.04], [-7.09, 3.94, 22.91], [-7.15, 1.54, 23.59], [-6.94, 0.05, 24.89], [-5.1, 1.31, 25.37], [-5.32, 3.91, 24.64], [-10.69, 5.03, 7.21], [-1.78, 1.21, 6.95], [-1.78, 3.82, 6.95], [-1.78, 2.52, 8.6], [-10.69, 3.76, 8.77], [-3.56, 1.26, 8.78], [-3.56, 0.0, 10.63], [-1.78, 1.26, 10.56], [-1.78, 3.78, 10.56], [-1.78, 2.52, 12.34], [-3.56, 3.78, 12.34], [-0.0, 1.26, 12.34], [-3.56, 0.0, 14.12], [-1.78, 1.26, 14.12], [-1.78, 3.78, 14.12], [-1.78, 2.52, 15.9], [-3.56, 3.78, 15.9], [-3.56, 1.26, 15.9], [-3.56, 0.0, 17.68], [-1.78, 1.26, 17.68], [-1.78, 3.78, 17.68], [-1.78, 2.52, 19.47], [-3.56, 3.78, 19.47], [-3.56, 1.26, 19.47], [-3.54, 0.02, 21.26], [-1.83, 1.4, 21.33], [-1.76, 3.94, 21.15], [-1.79, 2.48, 23.13], [-3.41, 3.76, 23.04], [-3.78, 1.23, 23.06], [-3.53, 0.02, 24.78], [-1.77, 1.08, 24.53], [-1.88, 3.65, 25.14], [-7.12, 5.03, 7.21], [-8.91, 1.21, 6.95], [-8.91, 3.82, 6.95], [-8.9, 2.52, 8.6], [-7.12, 3.76, 8.77], [-10.69, 1.26, 8.78], [-0.0, 0.0, 10.63], [-8.91, 1.26, 10.56], [-8.91, 3.78, 10.56], [-8.91, 2.52, 12.34], [0.0, 3.78, 12.34], [-7.12, 1.26, 12.34], [0.0, 0.0, 14.12], [-8.91, 1.26, 14.12], [-8.91, 3.78, 14.12], [-8.91, 2.52, 15.9], [0.0, 3.78, 15.9], [0.0, 1.26, 15.9], [0.0, 0.0, 17.68], [-8.91, 1.26, 17.68], [-8.91, 3.78, 17.68], [-8.91, 2.52, 19.47], [0.0, 3.78, 19.47], [0.0, 1.26, 19.47], [-0.0, 0.02, 21.25], [-8.71, 1.35, 21.29], [-9.01, 3.82, 21.31], [-8.94, 2.66, 23.21], [-0.15, 3.73, 23.1], [-10.51, 1.22, 22.94], [-0.04, 5.02, 24.74], [-9.69, 1.71, 25.22], [-8.8, 4.16, 24.63], [-7.84, 0.65, 43.45], [-5.17, 4.66, 43.45], [-8.73, 4.09, 43.03], [-6.06, 1.21, 43.02], [-7.28, 2.94, 42.48], [-4.6, 2.36, 42.49], [-8.44, 1.43, 41.68], [-5.77, 3.87, 41.68], [-3.85, 4.7, 41.24], [-6.51, 0.6, 41.22], [-5.61, 3.13, 39.9], [-8.3, 2.17, 39.9], [-6.37, 1.39, 39.5], [-3.7, 3.91, 39.52], [-4.89, 0.38, 38.75], [-7.59, 4.87, 38.78], [-6.1, 3.94, 38.09], [-8.77, 1.44, 38.06], [-6.88, 2.13, 37.67], [-4.21, 3.13, 37.66], [-8.67, 0.6, 36.28], [-6.0, 4.63, 36.29], [-4.1, 3.83, 35.86], [-6.78, 1.29, 35.9], [-7.96, 2.9, 35.17], [-5.32, 2.35, 35.2], [-3.83, 1.42, 34.51], [-6.5, 3.96, 34.47], [-4.61, 4.65, 34.09], [-7.28, 0.62, 34.08], [-6.4, 3.12, 32.7], [-3.73, 2.12, 32.7], [-7.18, 1.31, 32.28], [-4.51, 3.81, 32.31], [-5.69, 0.34, 31.6], [-8.41, 4.85, 31.6], [-6.92, 3.82, 30.93], [-4.21, 1.3, 30.86], [-7.7, 2.09, 30.51], [-4.97, 3.05, 30.48], [-4.05, 0.54, 29.13], [-6.86, 4.6, 29.26], [-4.64, 3.8, 28.78], [-7.56, 1.24, 28.8], [-8.75, 2.84, 27.9], [-6.14, 2.2, 28.06], [-4.71, 1.21, 27.24], [-7.15, 3.8, 27.59], [-5.41, 4.45, 27.17], [-7.83, 0.38, 26.8], [-2.49, 0.65, 43.45], [-10.52, 4.66, 43.45], [-3.39, 4.09, 43.03], [-0.71, 1.21, 43.02], [-1.94, 2.94, 42.48], [-9.95, 2.36, 42.49], [-3.1, 1.43, 41.68], [-0.43, 3.87, 41.68], [-9.19, 4.7, 41.24], [-1.17, 0.6, 41.22], [-0.27, 3.13, 39.9], [-2.95, 2.17, 39.9], [-1.02, 1.39, 39.5], [-9.05, 3.91, 39.52], [-10.23, 0.38, 38.75], [-2.24, 4.87, 38.78], [-0.76, 3.94, 38.09], [-3.43, 1.44, 38.06], [-1.54, 2.13, 37.67], [-9.55, 3.13, 37.66], [-3.33, 0.6, 36.28], [-0.65, 4.63, 36.29], [-9.45, 3.83, 35.86], [-1.43, 1.29, 35.9], [-2.62, 2.9, 35.17], [-10.66, 2.35, 35.2], [-9.17, 1.42, 34.51], [-1.16, 3.96, 34.47], [-9.95, 4.65, 34.09], [-1.94, 0.62, 34.08], [-1.06, 3.12, 32.7], [-9.07, 2.12, 32.7], [-1.83, 1.31, 32.28], [-9.85, 3.81, 32.31], [-0.36, 0.34, 31.54], [-3.02, 4.82, 31.58], [-1.55, 3.83, 30.81], [-9.6, 1.33, 30.82], [-2.3, 2.09, 30.44], [-10.34, 3.08, 30.42], [-9.43, 0.59, 29.01], [-1.42, 4.58, 29.01], [-10.24, 3.9, 28.64], [-2.19, 1.27, 28.64], [-3.37, 2.71, 27.85], [-0.73, 2.32, 27.79], [-9.79, 1.42, 27.07], [-1.88, 3.75, 27.06], [-0.02, 4.74, 26.82], [-2.92, 0.33, 26.83]], "relaxed_positions_A": [[-3.56, 5.03, 7.21], [-5.34, 1.21, 6.95], [-5.34, 3.82, 6.95], [-5.34, 2.52, 8.6], [-3.56, 3.76, 8.77], [-7.12, 1.26, 8.78], [-7.13, 0.0, 10.63], [-5.34, 1.26, 10.56], [-5.34, 3.78, 10.56], [-5.34, 2.52, 12.34], [-7.12, 3.78, 12.34], [-3.56, 1.26, 12.34], [-7.12, 0.0, 14.12], [-5.34, 1.26, 14.12], [-5.34, 3.78, 14.12], [-5.34, 2.52, 15.9], [-7.12, 3.78, 15.9], [-7.12, 1.26, 15.9], [-7.12, 0.0, 17.68], [-5.34, 1.26, 17.68], [-5.34, 3.78, 17.68], [-5.34, 2.52, 19.47], [-7.12, 3.78, 19.47], [-7.12, 1.26, 19.47], [-7.16, 5.03, 21.18], [-5.51, 1.31, 21.29], [-5.26, 3.8, 21.25], [-5.34, 2.65, 23.03], [-7.1, 3.96, 22.94], [-7.15, 1.54, 23.59], [-6.9, 0.07, 24.9], [-5.1, 1.36, 25.31], [-5.3, 3.93, 24.6], [-10.69, 5.03, 7.21], [-1.78, 1.21, 6.95], [-1.78, 3.82, 6.95], [-1.78, 2.52, 8.6], [-10.69, 3.76, 8.77], [-3.56, 1.26, 8.78], [-3.56, 0.0, 10.63], [-1.78, 1.26, 10.56], [-1.78, 3.78, 10.56], [-1.78, 2.52, 12.34], [-3.56, 3.78, 12.34], [0.0, 1.26, 12.34], [-3.56, 0.0, 14.12], [-1.78, 1.26, 14.12], [-1.78, 3.78, 14.12], [-1.78, 2.52, 15.9], [-3.56, 3.78, 15.9], [-3.56, 1.26, 15.9], [-3.56, 0.0, 17.68], [-1.78, 1.26, 17.68], [-1.78, 3.78, 17.68], [-1.78, 2.52, 19.47], [-3.56, 3.78, 19.47], [-3.56, 1.26, 19.47], [-3.53, 0.02, 21.25], [-1.82, 1.4, 21.33], [-1.75, 3.94, 21.16], [-1.78, 2.49, 23.14], [-3.41, 3.77, 23.0], [-3.76, 1.24, 23.04], [-3.53, 0.03, 24.74], [-1.76, 1.06, 24.51], [-1.94, 3.63, 25.14], [-7.12, 5.03, 7.21], [-8.91, 1.21, 6.95], [-8.91, 3.82, 6.95], [-8.9, 2.52, 8.6], [-7.12, 3.76, 8.77], [-10.69, 1.26, 8.78], [-0.0, 0.0, 10.63], [-8.91, 1.26, 10.56], [-8.91, 3.78, 10.56], [-8.91, 2.52, 12.34], [0.0, 3.78, 12.34], [-7.12, 1.26, 12.34], [0.0, 0.0, 14.12], [-8.91, 1.26, 14.12], [-8.91, 3.78, 14.12], [-8.91, 2.52, 15.9], [0.0, 3.78, 15.9], [0.0, 1.26, 15.9], [0.0, 0.0, 17.68], [-8.91, 1.26, 17.68], [-8.91, 3.78, 17.68], [-8.91, 2.52, 19.47], [0.0, 3.78, 19.47], [0.0, 1.26, 19.47], [-0.0, 0.04, 21.25], [-8.71, 1.36, 21.29], [-9.0, 3.83, 21.31], [-8.93, 2.67, 23.22], [-0.13, 3.75, 23.12], [-10.49, 1.23, 22.95], [-0.03, 5.02, 24.76], [-9.76, 1.71, 25.26], [-8.75, 4.15, 24.72], [-7.92, 0.58, 43.38], [-5.25, 4.59, 43.39], [-8.81, 4.03, 42.96], [-6.13, 1.15, 42.96], [-7.36, 2.88, 42.42], [-4.68, 2.3, 42.42], [-8.52, 1.37, 41.61], [-5.85, 3.81, 41.61], [-3.92, 4.64, 41.17], [-6.59, 0.54, 41.16], [-5.69, 3.06, 39.84], [-8.37, 2.11, 39.84], [-6.44, 1.32, 39.43], [-3.78, 3.85, 39.45], [-4.96, 0.32, 38.69], [-7.66, 4.81, 38.72], [-6.18, 3.88, 38.02], [-8.85, 1.38, 37.99], [-6.96, 2.07, 37.61], [-4.29, 3.07, 37.6], [-8.75, 0.54, 36.21], [-6.08, 4.57, 36.22], [-4.18, 3.76, 35.8], [-6.85, 1.22, 35.83], [-8.04, 2.84, 35.11], [-5.4, 2.29, 35.13], [-3.91, 1.36, 34.44], [-6.58, 3.9, 34.41], [-4.69, 4.59, 34.02], [-7.36, 0.55, 34.02], [-6.48, 3.05, 32.63], [-3.81, 2.05, 32.64], [-7.26, 1.25, 32.22], [-4.58, 3.74, 32.25], [-5.72, 0.27, 31.54], [-8.4, 4.77, 31.54], [-6.84, 3.78, 30.87], [-4.16, 1.26, 30.83], [-7.71, 2.05, 30.44], [-5.01, 2.99, 30.45], [-4.16, 0.5, 29.05], [-6.81, 4.61, 29.14], [-4.97, 3.78, 28.65], [-7.7, 1.27, 28.66], [-8.82, 2.82, 27.97], [-6.17, 2.27, 28.01], [-4.7, 1.23, 27.23], [-7.28, 3.82, 27.51], [-5.59, 4.56, 26.97], [-7.97, 0.49, 26.84], [-2.57, 0.58, 43.38], [-10.59, 4.59, 43.39], [-3.47, 4.03, 42.96], [-0.79, 1.15, 42.96], [-2.01, 2.88, 42.42], [-10.02, 2.3, 42.42], [-3.18, 1.37, 41.61], [-0.51, 3.81, 41.61], [-9.27, 4.64, 41.17], [-1.24, 0.54, 41.16], [-0.35, 3.06, 39.84], [-3.03, 2.11, 39.84], [-1.1, 1.32, 39.43], [-9.12, 3.85, 39.45], [-10.31, 0.32, 38.69], [-2.32, 4.81, 38.72], [-0.83, 3.88, 38.02], [-3.51, 1.38, 37.99], [-1.61, 2.07, 37.61], [-9.63, 3.07, 37.6], [-3.4, 0.54, 36.21], [-0.73, 4.57, 36.22], [-9.52, 3.76, 35.8], [-1.51, 1.22, 35.83], [-2.69, 2.84, 35.11], [-10.74, 2.29, 35.13], [-9.25, 1.36, 34.44], [-1.24, 3.9, 34.41], [-10.03, 4.59, 34.02], [-2.02, 0.55, 34.02], [-1.14, 3.05, 32.63], [-9.15, 2.05, 32.64], [-1.91, 1.25, 32.22], [-9.93, 3.74, 32.25], [-0.38, 0.26, 31.51], [-3.05, 4.76, 31.53], [-1.51, 3.77, 30.8], [-9.54, 1.26, 30.82], [-2.35, 2.02, 30.38], [-10.38, 3.0, 30.4], [-9.51, 0.49, 29.02], [-1.53, 4.54, 28.98], [-10.41, 3.81, 28.59], [-2.37, 1.25, 28.54], [-3.48, 2.78, 27.81], [-0.78, 2.26, 27.79], [-9.81, 1.32, 27.15], [-1.91, 3.78, 27.11], [-0.09, 4.67, 26.8], [-2.97, 0.38, 26.79]], "largest_force_eV_per_A": 0.052}, "run_times": ["structure search with the learned potential PET-MAD and D3 (199 atoms): 426 s on 16 vCPUs (AMD EPYC).", "r²SCAN+rVV10 potentials and edges of a bulk crystal in our DFT code, 2 runs (3 to 10 atoms): 7 to 21 s each on 16 vCPUs (AMD EPYC, Intel Xeon).", "HSE06 band edges of a bulk crystal in our DFT code, 2 runs (3 to 10 atoms): 8 to 43 s each on 16 vCPUs (Intel Xeon).", "r²SCAN+rVV10 relaxation of a slab in our DFT code, 4 runs (99 to 199 atoms): 91 to 3,663 s each on 16 vCPUs (AMD EPYC, Intel Xeon).", "r²SCAN+rVV10 single point of a slab in our DFT code, 3 runs (99 to 199 atoms): 47 to 444 s each on 16 vCPUs (AMD EPYC, Intel Xeon)."]}